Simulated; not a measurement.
{"formula": "YGeF7", "space_group": "P2_1", "property": "effective masses", "method": {"name": "r²SCAN without spin–orbit coupling or phonons, as the bare bands' conductivity masses, averaged over each edge's carriers at 300 K", "program": "The DFT code and BoltzTraP2 26.3.1", "known_error": "We have no test on bands as narrow as its holes', whose masses depend strongly on the functional, and whose real carriers often hop as small polarons, while in our tests the electrons' masses of 12 semiconductors were 8% off HSE06's."}, "notes": ["A carrier's mass is the harmonic mean over directions.", "The distance to the next band is the least at one k-point, among the states within 0.1 eV of the edge.", "A density-of-states mass gives the effective density of states at 300 K, and can lie under the conductivity mass where a band isn't parabolic.", "Values are capped at 50 mₑ. A heavier mass is only rough, and the interpolation's noise can make it far too light.", "Coordinates of k are in the reciprocal axes of the conventional cell.", "The remaining notes are on the crystal's structure and ground state.", "The gap of a halide in r²SCAN is typically 25 to 35% too narrow, by our tests."], "structure": {"cell": {"a": 5.806, "b": 5.371, "c": 7.852, "beta": 101.95}, "sites": [["Y", "2a", 0.1629, 0, 0.1879], ["Ge", "2a", 0.3075, 0.0146, 0.7216], ["F", "2a", 0.076, 0.6618, 0.0301], ["F", "2a", 0.0644, 0.8047, 0.7106], ["F", "2a", 0.1122, 0.2795, 0.7065], ["F", "2a", 0.262, 0.0053, 0.4893], ["F", "2a", 0.3616, 0.0275, 0.9551], ["F", "2a", 0.4806, 0.2643, 0.2628], ["F", "2a", 0.4574, 0.7319, 0.2781]], "relaxed_in": "r²SCAN", "starting_structure": "a guess, made by putting other elements into another crystal's structure, and relaxing or resizing it with learned potentials"}, "values": {"electron_mass_mₑ": 0.84, "electron_masses_by_direction_mₑ": {"at 3° from [10−1]": 0.77, "along b": 0.81, "at 14° from [101]": 0.98}, "electron_density_of_states_mass_mₑ": 0.82, "effective_density_of_conduction_states_at_300_K_per_cm3": 1.9e+19, "conduction_bottom_at": "Γ", "distance_to_the_next_conduction_band_eV": 0.77, "hole_mass_mₑ": 28, "hole_masses_by_direction_mₑ": {"along b": 10, "at 13° from [10−1]": "over 50", "at 4° from [101]": "over 50"}, "hole_density_of_states_mass_mₑ": 21, "effective_density_of_valence_states_at_300_K_per_cm3": 2.4e+21, "valence_top_at": "zone-boundary point k = (0.5, 0, 0)", "distance_to_the_next_valence_band_eV": 0.0}, "ground_state": {"method": "r²SCAN", "program": "dft", "energy_above_hull_meV_per_atom": 11, "magnetic_order": "none"}, "notes_on_the_results": {"notes": ["The valence band comes within 0.02 eV of its top at Γ too.", "Holes, whose edge lies at the zone-boundary point k = (0.5, 0, 0): 10.5 mₑ along b, 120 at 13° from [10−1] and 370 at 4° from [101], with a harmonic mean of 28.3. Their band comes within 0.02 eV of that edge at Γ, where the gap counts as direct. Their density-of-states mass, with all bands and valleys, is 20.9 mₑ. At the edge's own wavevector, the next band lies 0.15 eV lower. Among the states within 0.1 eV of the edge, that vertical distance falls to zero.", "The remaining notes are on the crystal's structure and ground state.", "The crystal lies 11 meV per atom above another structure of this formula, one built by analogy with a form of YPtF₇, in space group P2_1/c."]}, "run_times": {"this_property": ["r²SCAN single point with band energies, 5 runs (18 atoms, 36 k-points): from 12 s (bands at 73 k-points) to 39 s (bands at 320 k-points) on 16 vCPUs (AMD EPYC), summing to 1.8 min.", "r²SCAN single point with band energies (18 atoms, 36 k-points, bands at 1 k-point): 12 s on 4 vCPUs (AMD EPYC).", "BoltzTraP2, band interpolation and Boltzmann transport (18 atoms, 7 bands, 272 irreducible k-points): 5 s on 4 vCPUs (AMD EPYC).", "Together these used 29 vCPU-minutes."]}}